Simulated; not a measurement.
{"property": "nucleation of a metal on a surface: a small cluster, flat against heaped", "metal": "Fe", "atoms": 4, "substrate": "bare wurtzite ZnO(10-10)", "series": ["Fe clusters on bare wurtzite ZnO(10-10), by the number of atoms", "Clusters of 4 atoms on bare wurtzite ZnO(10-10), by the metal", "Clusters of 4 Fe atoms, by the substrate"], "slab": "The slab was cut from the bulk crystal, with 4 bilayers, of which the lowest 2 are held. Its back is bare and relaxed. Its cell has 128 atoms.", "method": "Plane-wave PAW DFT, with a dipole correction, a 2×2 k-mesh shifted off Γ and 0.03 eV of Gaussian smearing, from which the energies are extrapolated to none. r²SCAN+rVV10 (cutoff 570 eV) chose the structures. PBEsol (510 eV) and rev-vdW-DF2 (510 eV) relaxed those again wherever they give a value, with no wider search. All are on r²SCAN+rVV10's lattice. HSE06+D3(BJ) (510 eV) gives single points on r²SCAN+rVV10's structures. In the DFT code each final energy had a search for lower electronic states with collinear spins, which doesn't try every magnetic order. There is no spin–orbit, zero-point or thermal term, and no vibrations were calculated. The free atom is in each method's lowest state, which needn't be the real atom's.", "search": "The learned potentials PET-MAD-S v1.6.0 and PET-OMat-S v1.0.0 (with D3) and a third one relaxed 450 random, grown and altered starts, and any that split or came within 4.3 Å of its periodic image was dropped. r²SCAN+rVV10 at 450 eV on a 1×1 k-mesh shifted off Γ began to relax 18 of their low structures, and went on with 8, of which 2 had the full settings. A potential also chose some of the relaxations' steps, but every structure here ends on DFT's own forces (at most 0.06 eV/Å, or 0.08 in the other relaxed methods). In PBEsol and rev-vdW-DF2 the lone adatom is a lower one, at another site or spin than the one that is printed, from a separate search for its diffusion in the same cell. The clusters had no such search, so that is left out of the agreement on the binding's sign.", "definitions": "A cluster is heaped if an atom sits on top of others, or stands over 1.2 Å above one and clearly further from the slab, so an upright one counts. Any other is called flat, and can be tilted, puckered or even three-dimensional. Either may be a saddle. One under which a bond of the slab has parted counts apart, as reacted. Reactions, alloying and defects weren't searched for. But for their difference, the energies are of the lower of flat and heaped, and a positive binding is a gain.", "known_errors": "This method missed our own marks against measurements. In r²SCAN+rVV10, dimers' binding on metals had a median error of 47% (0.09 eV; always guessing the measured median gives 34%), too strong in 6 of 14, with the right sign in 10 of 11 changes over 0.1 eV. Lone atoms' binding, nearly all on metals, had a median error of 26% (0.53 eV; always guessing the measured median gives 15%), too strong in 21 of 26, with the right sign in 48 of 62 changes over 0.1 eV. Whether the flat cluster of six is the lower gave the observed wetting in 50 of 59 pairs, and wrongly said 'wets' in 9 and 'does not wet' in 0, while guessing that metals alone are wetted gets 50. No nitride, silica or passivated face was among these. A search of twice the effort from another seed, on 25 random pairs of this sort, ended over 0.1 eV lower for 8 of 129 structures and as much higher for 1 (by at most 1.2 eV, or 11% of that one's binding against free atoms). It found 6 forms that the first hadn't, and missed 3. With a denser mesh (and a metal one layer thicker) or a wider sheet, the binding per atom of 12 clusters of four against free atoms moved by at most 0.09 eV (2%). Heaped less flat moved by at most 0.11 eV (10% of its mean size), but for one case whose new search missed the lowest heap, by 2.0 eV.", "doubts": ["Some of these results are doubtful; see the notes after them."], "note": "Its flat form's atoms differ in height by 1.0 Å, so that form isn't a level layer.", "energies_eV": {"heaped less flat, for the whole cluster (positive if flat is lower)": {"r²SCAN+rVV10": 0.29, "PBEsol": 0.02, "rev-vdW-DF2": 0.01, "HSE06+D3(BJ)": 0.64}, "binding per atom, against lone adatoms": {"r²SCAN+rVV10": 0.59, "PBEsol": 0.73, "rev-vdW-DF2": 0.71, "HSE06+D3(BJ)": 0.24}, "binding of the last atom, against a lone adatom": {"r²SCAN+rVV10": 1.14, "PBEsol": 1.11, "rev-vdW-DF2": 1.02}, "energy per atom over the bulk metal": {"r²SCAN+rVV10": 1.66, "PBEsol": 1.9, "rev-vdW-DF2": 1.69}, "binding per atom, against free atoms": {"r²SCAN+rVV10": 3.22, "PBEsol": 3.75, "rev-vdW-DF2": 3.34, "HSE06+D3(BJ)": 2.5}, "binding against two clusters, of 2 and 2 atoms": {"r²SCAN+rVV10": 1.29, "PBEsol": 1.97, "rev-vdW-DF2": 1.97, "HSE06+D3(BJ)": 0.79}}, "agreement_on_the_sign": {"heaped less flat, for the whole cluster (positive if flat is lower)": "too close to tell, as a value is within 0.05 eV of zero", "binding per atom, against lone adatoms": "all 2 methods agree"}, "structures_in_r²SCAN+rVV10": {"surface_cell_ang": [[12.9, 0.0], [0.0, 10.39]], "flat": {"shape": "three-dimensional", "raised_atoms": 0, "distances_between_neighbours_ang": [2.33, 2.34, 2.34, 2.42], "each_atom's_nearest_in_the_slab_ang": ["O 1.95, O 1.95", "Zn 2.62, Zn 2.63", "O 1.92", "O 1.92"], "heights_over_the_clean_slab's_highest_atom_but_H_ang": [1.29, 2.32, 1.66, 1.66], "largest_move_of_a_slab_atom_but_H_ang": 0.63, "bader_charge_e": 1.48, "atoms'_Hirshfeld_moments_muB": [3.6, 3.5, 3.6, 3.6], "moment_of_the_cell_muB": 14.4, "work_function_eV": 3.67, "binding_within_the_cluster_lifted_off_and_frozen_eV": 5.67, "binding_of_that_frozen_cluster_to_the_slab_eV": 7.22, "distance_to_its_periodic_image_ang": 6.4, "atoms_from_its_middle_ang": ["Fe 0.00 2.60 -0.44", "Fe 0.00 0.41 0.59", "Fe -1.16 -1.51 -0.07", "Fe 1.16 -1.51 -0.07"], "nearest_slab_atoms_ang": ["O 1.58 -2.37 -1.73", "O -1.59 -2.37 -1.73", "O 1.47 2.87 -1.69", "O -1.48 2.87 -1.69", "Zn 0.00 3.44 -2.88", "Zn -1.56 0.80 -1.49", "Zn 1.56 0.79 -1.49", "Zn 0.00 -1.63 -2.75", "O 0.00 0.28 -2.73", "Zn -3.28 -1.69 -2.59", "Zn 3.28 -1.69 -2.59"]}, "heaped": {"shape": "three-dimensional", "raised_atoms": 1, "distances_between_neighbours_ang": [2.33, 2.33, 2.34, 2.34, 2.39, 2.56], "each_atom's_nearest_in_the_slab_ang": ["Zn 2.60, Zn 2.60", "O 1.92", "O 1.92", "O 3.94"], "heights_over_the_clean_slab's_highest_atom_but_H_ang": [2.23, 1.54, 1.54, 3.49], "largest_move_of_a_slab_atom_but_H_ang": 0.55, "bader_charge_e": 0.94, "atoms'_Hirshfeld_moments_muB": [3.4, 3.3, 3.3, 3.6], "moment_of_the_cell_muB": 14.0, "highest_filled_and_lowest_empty_level_on_the_mesh_from_the_vacuum_eV": [-4.24, -3.64], "binding_within_the_cluster_lifted_off_and_frozen_eV": 7.59, "binding_of_that_frozen_cluster_to_the_slab_eV": 5.01, "distance_to_its_periodic_image_ang": 8.5, "atoms_from_its_middle_ang": ["Fe 0.00 1.42 0.02", "Fe 1.28 -0.41 -0.66", "Fe -1.28 -0.41 -0.66", "Fe 0.00 -0.61 1.29"], "nearest_slab_atoms_ang": ["O 1.59 -1.52 -2.19", "O -1.60 -1.52 -2.19", "Zn 1.56 1.79 -2.02", "Zn -1.57 1.79 -2.02", "Zn -0.01 -0.75 -3.19", "Zn 3.26 -0.80 -3.07", "Zn -3.27 -0.80 -3.07", "O -0.01 1.16 -3.23"]}}, "states_in_HSE06+D3(BJ)": {"flat": {"moment_of_the_cell_muB": 16.0, "highest_filled_and_lowest_empty_level_on_the_mesh_from_the_vacuum_eV": [-3.29, -3.12]}, "heaped": {"moment_of_the_cell_muB": 14.0, "highest_filled_and_lowest_empty_level_on_the_mesh_from_the_vacuum_eV": [-4.42, -3.14]}, "clean slab": {"band_edges_from_the_vacuum_on_a_2x2_mesh_through_Gamma_eV": [-6.7, -4.17]}, "D3's_part_of_heaped_less_flat_which_can_jump_with_coordination_eV": 0.17}, "lone_adatom": {"binding_against_the_free_atom_eV": {"r²SCAN+rVV10": 2.63, "PBEsol": 3.02, "rev-vdW-DF2": 2.63, "HSE06+D3(BJ)": 2.25}, "in_r²SCAN+rVV10": {"each_atom's_nearest_in_the_slab_ang": ["O 1.88"], "heights_over_the_clean_slab's_highest_atom_but_H_ang": [1.52], "largest_move_of_a_slab_atom_but_H_ang": 0.51, "bader_charge_e": 0.46, "atoms'_Hirshfeld_moments_muB": [3.8], "moment_of_the_cell_muB": 4.0, "highest_filled_and_lowest_empty_level_on_the_mesh_from_the_vacuum_eV": [-4.9, -3.94]}}, "free_atom's_unpaired_electrons": {"r²SCAN+rVV10": 4.0, "PBEsol": 4.0, "rev-vdW-DF2": 4.0, "HSE06+D3(BJ)": 4.0}, "bulk_metal_cohesive_energy_eV": {"r²SCAN+rVV10": 4.88, "PBEsol": 5.66, "rev-vdW-DF2": 5.03}, "clean_slab_in_r²SCAN+rVV10": {"band_edges_from_the_vacuum_on_a_2x2_mesh_through_Gamma_eV": [-5.91, -4.65]}, "other_runs": "Those of the lone adatom, the clean slab and the other references are in this pair's record of two atoms, and each smaller cluster's in its own.", "notes_on_the_results": {"doubts": ["The lone adatom is only metastable. A separate search found one that stretches or opens a bond of the surface, and is more strongly bound by 0.80 eV in r²SCAN+rVV10 (23% of its binding).", "With 2 and 3 Fe a reacted structure lies lower in r²SCAN+rVV10, so the intact ones that the energies use are only metastable.", "The program questioned the state or energy of the flat cluster in HSE06+D3(BJ) (dispersion_reference_change, gap_may_close) and the heaped cluster in HSE06+D3(BJ) (dispersion_reference_change)."]}, "run_times": ["relaxations with a learned potential, and not DFT, 5 runs (132 atoms): 1 to 16 s each on one shared H100.", "search for a cluster's structures on the learned potential PET-MAD-S v1.6.0 (132 atoms): 1,036 s on 8 vCPUs (AMD EPYC).", "search for a cluster's structures on the learned potential PET-OMat-S v1.0.0 (132 atoms): 786 s on 8 vCPUs (AMD EPYC).", "r²SCAN+rVV10 points of a first look at a cluster, in the DFT code, 9 runs (132 atoms): 13 to 25 s each on one H100.", "r²SCAN+rVV10 points of a first look at a cluster (first steps chosen on PET-MAD-S v1.6.0, corrected to them), in the DFT code, 4 runs (132 atoms): 27 to 30 s each on one H100.", "r²SCAN+rVV10 points of a first look at a cluster (first steps chosen on PET-OMat-S v1.0.0, corrected to them), in the DFT code, 5 runs (132 atoms): 22 to 33 s each on one H100.", "r²SCAN+rVV10 points that relax a cluster (first steps chosen on PET-MAD-S v1.6.0, corrected to them), in the DFT code, 2 runs (132 atoms): 37 to 41 s each on one H100.", "r²SCAN+rVV10 points that relax a cluster, in the DFT code, 3 runs (132 atoms): 13 to 16 s each on one H100.", "r²SCAN+rVV10 points that relax a cluster (first steps chosen on PET-OMat-S v1.0.0, corrected to them), in the DFT code, 3 runs (132 atoms): 23 to 34 s each on one H100.", "r²SCAN+rVV10 points that relax a cluster, with the search for lower states (first steps chosen on PET-OMat-S v1.0.0, corrected to them), in the DFT code, 2 runs (132 atoms): 79 to 99 s each on one H100.", "PBEsol points that relax a cluster, with the search for lower states (first steps chosen on PET-OMat-S v1.0.0, corrected to them), in the DFT code, 2 runs (132 atoms): 57 to 61 s each on one H100.", "rev-vdW-DF2 points that relax a cluster, with the search for lower states (first steps chosen on PET-OMat-S v1.0.0, corrected to them), in the DFT code, 2 runs (132 atoms): 48 to 53 s each on one H100.", "HSE06+D3(BJ) single point of a cluster on its slab, with the search for lower states, in the DFT code, 2 runs (132 atoms): 435 to 526 s each on one H100.", "r²SCAN+rVV10 single points of a cluster lifted off its slab, with the search for lower states, in the DFT code, 2 runs (4 atoms): 17 to 23 s each on one H100."]}